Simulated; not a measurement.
{"formula": "Gd3Rh2Cd3", "space_group": "P-62m", "property": "Bader charges", "method": {"name": "r²SCAN, with Bader's analysis of the density", "program": "our DFT code", "known_error": "In our tests on over 100 crystals, our DFT code's and VASP's mean charges of an element differed by 0.01 e in the median, and by about 0.3 e at most, in perchlorates, where our DFT code's match a calculation with all the electrons."}, "notes": ["A Bader charge is not an oxidation state: in a salt it's usually smaller, and in an alloy it also counts how the atoms share the space.", "Our own script averages the atoms' charges, and gives any maximum of the density on a bond between two like atoms of a non-metal or metalloid to those atoms.", "Electrons between the atoms, as in an electride, count as an atom's unless the density has a maximum there.", "The remaining notes are on the crystal's structure and ground state.", "r²SCAN can choose the wrong magnetic order in a metal."], "values": {"mean_charges_e": {"Gd": 1.44, "Rh": -1.47, "Cd": -0.45}, "mean_basin_volumes_Å3": {"Gd": 18.4, "Rh": 24.9, "Cd": 26.1}}, "structure": {"cell": {"a": 7.522, "c": 3.736}, "sites": [["Gd", "3f", 0.4236, 0, 0], ["Rh", "2d", "1/3", "2/3", 0.5], ["Cd", "3g", 0.7707, 0, 0.5]], "relaxed_in": "r²SCAN", "starting_structure": "a guess, made by putting other elements into another crystal's structure, and relaxing or resizing it with learned potentials"}, "ground_state": {"method": "r²SCAN", "program": "our DFT code", "energy_above_hull_meV_per_atom": 1, "magnetic_order": "ferromagnetic"}, "run_times": {"this_property": ["Our DFT code, r²SCAN single point with Bader charges (8 atoms, 686 k-points, spin-polarised): 85 s on 4 vCPUs (AMD EPYC)."]}}